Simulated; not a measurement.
{"material": "I4₁/amd Mo₂N(001) on Pa-3 MgTe₂(100)", "family": "metals on semiconductors and insulators", "design": {"substrate": "MgTe2", "film": "Mo2N", "fit": 1}, "method": "One abrupt interface between two stoichiometric slabs in vacuum, at 0 K, with the film strained to the substrate. Indices are on the axes of each space group's standard setting. Each crystal was relaxed beforehand in r²SCAN+rVV10 in VASP. The learned potential PET-MAD ranked its faces and endings, and with D3 chose the arrangement, and but for magnetic metals and some other magnets set the film's thinning and inner displacements and each slab's far face, which DFT holds as they are. r²SCAN+rVV10 in our DFT code (PAW, 480 eV, dipole correction) relaxed up to 6 Å on each side of the interface, and the same atoms of each slab alone, for up to three pairs of endings. The values are those of the pair with the highest work of separation less the cost of its two cuts, which is the potential's less what the bare slabs gain in DFT. Band edges are those of the unstrained bulk crystals in HSE06, plus any spin–orbit shift from r²SCAN in VASP, lined up by the atoms' potentials in each slab's middle, and followed to the interface along any field there.", "check_against_measurements": {"summary": "The barriers were compared with published measurements on 249 pairs, whatever face was measured and with a pair's two barriers related by its measured gap, and were 0.45 eV off for electrons and 0.53 for holes (root mean square), with the largest misses on wide gaps. Their differences between two substrates under one metal beat predicting none, though for electrons only narrowly without the gaps of over 5 eV, but those between two metals on one substrate didn't: they were 0.44 eV off against 0.38, though 70% of those measured at 0.2 eV or more had the right sign. The works were compared with those of 62 pairs, mostly from liquid drops on ceramics or glass and then raised by 28% (the median by which the solid metals' calculated surface energies exceed their liquids' measured surface tensions), and were 0.76 J/m² too high on average, most of all on nitrides, SiC and diamond, and their differences were worse than predicting none (1.04 against 0.54 J/m²). The dipole is unchecked. Where two metals' barriers were calculated to differ by 0.65 eV or more, the measured difference was typically a third of that, so a ranking of metals is the calculation's, and may not hold in real contacts. The 25 electron barriers that were calculated at 0.6 eV or less, with 1.5 eV or more for holes, were 0.5 eV too low on average. About a fifth of the library was added after this comparison: most of its magnets, ordered alloys and semimetals, every crystal of over 24 atoms, and those with Pr, Nd or a noble gas. Eleven electron barriers with those metals, seven of them Cr's, were then 0.77 eV off, or 0.43 without Cr on BN, which was 2.2 eV too low. Three more were stopped unfinished.", "properties": {"electron barrier": {"bar": "missed, with an error in a change of substrate of 0.63 eV, against a bar of 0.40 and 1.31 for predicting no change", "least_change_taken_as_resolved": "0.65 eV"}, "hole barrier": {"bar": "missed, with an error in a change of substrate of 0.80 eV, against a bar of 0.40 and 1.71 for predicting no change", "least_change_taken_as_resolved": "0.8 eV"}}, "failed": {"a barrier's change between two metals on one substrate": "an error of 0.44 eV, against a bar of 0.40 and 0.38 for predicting no change", "work of separation": "an error in a change of 1.04 J/m², against a bar of 0.45 and 0.54 for predicting no change"}}, "known_limit": "Against measurements of liquid metals on crystals with a gap, this method's works of separation did worse than predicting no change. They are those of ideal, clean faces, and can be many times the measured ones, above all on diamond, SiC and nitrides.", "warnings": ["Nothing tests how far the two crystals would react in time, or whether this interface could be grown. Other faces, endings or oxygen contents can give very different values."], "caution": "Some of these results are doubtful; see the notes after them.", "substrate": {"formula": "MgTe2", "space_group": "Pa-3", "lattice_lengths_A": [7.043, 7.043, 7.043], "face": "(100)", "cells_in_the_ending": 1, "outer_planes_before_relaxing": "Te₂, Mg₂ at 0.8 Å, Te₂ at 1.6 Å", "on_the_relaxed_bare_face": "each element's outermost atom lies at a depth of 0.0 Å for Te and 1.1 Å for Mg", "hse06_gap_eV": 1.74, "r2scan_rvv10_gap_without_spin_orbit_coupling_eV": 1.33, "spin_orbit_coupling_included": true, "bare_ionisation_energy_eV": 5.52, "bare_electron_affinity_eV": 3.78}, "film": {"formula": "Mo2N", "space_group": "I4_1/amd", "lattice_lengths_A": [4.255, 4.255, 7.913], "face": "(001)", "cells_in_the_ending": 1, "outer_planes_before_relaxing": "Mo₂N, Mo₂N at 2.1 Å", "on_the_relaxed_bare_face": "each element's outermost atom lies at a depth of 0.0 Å for N and 0.3 Å for Mo", "note": "The lattice lengths are the unstrained crystal's, and the bare levels the strained film's.", "bare_work_function_eV": 3.58}, "fit": "5 cells of Mo₂N(001) on 2 of MgTe₂(100), with [2-10] along [011], in 99.2 Å² and 174 atoms; the film is strained by +4.7% and +4.7% in the plane and −4.2% along its normal", "values": {"electron_barrier_eV": 0.25, "hole_barrier_eV": 1.49, "work_of_separation_J_per_m2": 1.81, "shortest_distance_across_A": 2.06, "interface_dipole_eV": -0.45}, "standard_errors": {"electron_barrier_eV": 0.2, "hole_barrier_eV": 0.2, "interface_dipole_eV": 0.2}, "definitions": {"electron_barrier_eV": "The substrate's conduction edge less the Fermi level.", "hole_barrier_eV": "The Fermi level less the substrate's valence edge.", "work_of_separation_J_per_m2": "The energy to part the interface into two relaxed slabs, with the film still strained.", "shortest_distance_across_A": "The shortest distance between an atom of the substrate and one of the film.", "interface_dipole_eV": "How far joining raises the film's levels against the substrate's, from where a common vacuum level puts them.", "standard_errors": "Rough allowances for tied endings, a field in a slab, charge in r²SCAN's bands or a semimetal's gap on the k-mesh. They aren't statistical, and leave out the method's own error."}, "search": ["the learned potential PET-MAD, with D3's dispersion, relaxed 32 placings, and has a work of separation of 1.89 J/m² for this one", "MgTe₂ ends, before relaxing and in one cell of its face, in Te₂, Mg₂ at 0.8 Å, Te₂ at 1.6 Å", "Mo₂N ends, before relaxing and in one cell of its face, in Mo₂N, Mo₂N at 2.1 Å"], "other_endings": [], "bonding": "shortest distance across 2.06 Å (N–Mg, the film's atom first); contacts within 1.17 times their covalent radii and 0.7 Å of both atoms' shortest: N–Mg 1.0 per nm² at 2.06 Å, Mo–Te 19.2 per nm² at 2.78–3.08 Å", "structure": {"cell_A": [[7.043, 7.043, 0.0], [-7.043, 7.043, 0.0], [0.0, 0.0, 50.4]], "symbols": "Te Te Mg Mg Te Te Te Te Mg Mg Te Te Te Te Mg Mg Te Te Te Te Mg Mg Te Te Te Te Mg Mg Te Te Te Te Mg Mg Te Te Te Te Mg Mg Te Te Te Te Mg Mg Te Te Te Te Mg Mg Te Te Te Te Mg Mg Te Te Te Te Mg Mg Te Te Te Te Mg Mg Te Te Te Te Mg Mg Te Te Te Te Mg Mg Te Te Mo N Mo Mo N Mo Mo N Mo Mo N Mo Mo N Mo Mo N Mo Mo N Mo Mo N Mo Mo N Mo Mo N Mo Mo N Mo Mo N Mo Mo N Mo Mo N Mo Mo N Mo Mo N Mo Mo N Mo Mo N Mo Mo N Mo Mo N Mo Mo N Mo Mo N Mo Mo N Mo Mo N Mo Mo N Mo Mo N Mo Mo N Mo Mo N Mo Mo N Mo Mo N Mo", "substrate_atoms": 84, "positions_from_the_learned_potential_A": [[4.35, 6.11, 7.65], [-0.82, 9.63, 7.64], [6.91, 7.02, 8.72], [-3.38, 10.53, 8.72], [-4.32, 7.76, 9.17], [0.8, 4.24, 9.17], [4.34, 4.35, 11.31], [-0.83, 7.88, 11.31], [0.04, 3.55, 11.99], [-3.57, 7.07, 11.99], [2.72, 2.72, 12.83], [0.8, 6.25, 12.83], [4.32, 6.25, 14.76], [-0.8, 9.77, 14.76], [0.0, 0.0, 15.56], [3.52, 3.52, 15.56], [-4.32, 7.84, 16.35], [0.8, 4.32, 16.35], [4.32, 4.32, 18.28], [-0.8, 7.84, 18.28], [0.0, 3.52, 19.08], [-3.52, 7.04, 19.08], [2.72, 2.72, 19.88], [0.8, 6.25, 19.88], [4.32, 6.25, 21.8], [-0.8, 9.77, 21.8], [0.0, 0.0, 22.6], [3.52, 3.52, 22.6], [-4.32, 7.84, 23.4], [0.8, 4.32, 23.4], [4.32, 4.32, 25.32], [-0.8, 7.84, 25.32], [0.04, 3.47, 26.16], [-3.52, 7.18, 26.18], [2.76, 2.94, 27.2], [0.91, 6.24, 26.9], [5.09, 5.38, 30.29], [-0.84, 9.18, 31.03], [-0.17, 0.23, 29.17], [-3.6, 10.15, 30.75], [-5.45, 7.97, 31.28], [-0.03, 5.11, 31.45], [-2.69, 6.11, 7.65], [-0.82, 2.59, 7.64], [-0.14, 7.02, 8.72], [-3.38, 3.49, 8.72], [2.73, 7.76, 9.17], [0.8, 11.29, 9.17], [-2.7, 4.35, 11.31], [-0.83, 0.83, 11.31], [0.04, 10.59, 11.99], [3.48, 7.07, 11.99], [2.72, 9.77, 12.83], [-6.25, 6.25, 12.83], [-2.72, 6.25, 14.76], [-0.8, 2.72, 14.76], [0.0, 7.04, 15.56], [-3.52, 3.52, 15.56], [2.72, 7.84, 16.35], [0.8, 11.36, 16.35], [-2.72, 4.32, 18.28], [6.25, 7.84, 18.28], [0.0, 10.56, 19.08], [3.52, 7.04, 19.08], [2.72, 9.77, 19.88], [-6.25, 6.25, 19.88], [-2.72, 6.25, 21.8], [-0.8, 2.72, 21.8], [0.0, 7.04, 22.6], [-3.52, 3.52, 22.6], [2.72, 7.84, 23.4], [0.8, 11.36, 23.4], [-2.72, 4.32, 25.32], [6.25, 7.84, 25.32], [-0.03, 10.55, 25.9], [3.55, 7.04, 25.9], [2.63, 9.69, 26.83], [0.79, 13.19, 26.84], [-3.02, 6.65, 28.88], [-0.59, 2.83, 28.83], [-0.38, 6.9, 29.3], [-3.02, 3.96, 28.85], [3.07, 7.2, 30.85], [2.86, 10.81, 31.4], [1.32, 8.1, 42.54], [3.48, 8.57, 42.76], [-1.46, 9.31, 42.41], [2.06, 5.85, 40.85], [1.32, 7.85, 40.62], [-0.77, 7.14, 40.67], [4.14, 6.51, 38.96], [1.99, 5.77, 38.79], [1.34, 7.93, 38.61], [3.47, 8.61, 37.1], [4.07, 6.47, 36.92], [0.63, 10.04, 36.77], [1.26, 7.9, 35.14], [3.31, 8.57, 35.04], [-1.42, 9.41, 34.91], [2.08, 5.93, 33.21], [1.46, 8.0, 33.14], [-0.51, 7.31, 33.16], [-0.09, 12.33, 42.54], [-4.97, 5.75, 42.76], [4.17, 6.49, 42.41], [0.65, 10.07, 40.85], [-0.09, 12.07, 40.62], [-2.18, 11.37, 40.67], [2.73, 10.74, 38.96], [0.58, 9.99, 38.79], [-0.07, 12.15, 38.61], [-5.0, 5.8, 37.12], [2.66, 10.7, 36.94], [6.24, 7.21, 36.76], [-0.1, 12.11, 35.08], [-5.14, 5.75, 35.08], [4.26, 6.52, 34.86], [0.66, 10.04, 33.27], [0.14, 12.26, 33.05], [-1.79, 11.59, 33.07], [-2.9, 6.69, 42.54], [-0.74, 7.16, 42.76], [-5.69, 7.9, 42.41], [-2.17, 4.44, 40.85], [-2.9, 6.44, 40.62], [-5.0, 5.73, 40.67], [-0.09, 5.1, 38.96], [-2.23, 4.36, 38.79], [-2.89, 6.52, 38.61], [-0.78, 7.22, 37.13], [-0.16, 5.06, 36.93], [-3.6, 8.66, 36.76], [-2.93, 6.45, 35.13], [-0.92, 7.17, 35.09], [-5.65, 7.94, 34.92], [-2.16, 4.43, 33.28], [-2.72, 6.58, 33.09], [-4.7, 5.91, 33.14], [2.73, 3.88, 42.54], [-2.15, 11.39, 42.76], [-0.06, 5.08, 42.41], [-3.58, 8.66, 40.85], [2.73, 3.62, 40.62], [0.63, 2.92, 40.67], [-1.49, 9.33, 38.96], [-3.64, 8.59, 38.79], [2.75, 3.7, 38.61], [-2.2, 11.44, 37.09], [-1.57, 9.3, 36.94], [2.05, 5.78, 36.75], [2.73, 3.71, 34.97], [-2.32, 11.4, 35.02], [0.03, 5.13, 34.91], [-3.61, 8.54, 33.37], [2.99, 3.67, 32.87], [0.97, 3.03, 33.09], [-1.5, 2.47, 42.54], [0.66, 2.94, 42.76], [2.76, 10.72, 42.41], [6.28, 7.26, 40.85], [-1.49, 2.21, 40.62], [3.45, 8.55, 40.67], [-5.72, 7.92, 38.96], [6.22, 7.18, 38.79], [-1.48, 2.29, 38.61], [0.65, 2.99, 37.1], [-5.8, 7.89, 36.95], [-2.18, 4.38, 36.76], [-1.51, 2.29, 35.09], [0.5, 2.97, 35.04], [2.82, 10.74, 34.92], [6.35, 7.28, 33.32], [-1.3, 2.3, 33.05], [3.74, 8.76, 33.09]], "relaxed_positions_A": [[4.35, 6.11, 7.65], [-0.82, 9.63, 7.64], [6.91, 7.02, 8.72], [-3.38, 10.53, 8.72], [-4.32, 7.76, 9.17], [0.8, 4.24, 9.17], [4.34, 4.35, 11.31], [-0.83, 7.88, 11.31], [0.04, 3.55, 11.99], [-3.57, 7.07, 11.99], [2.72, 2.72, 12.83], [0.8, 6.25, 12.83], [4.32, 6.25, 14.76], [-0.8, 9.77, 14.76], [0.0, 0.0, 15.56], [3.52, 3.52, 15.56], [-4.32, 7.84, 16.35], [0.8, 4.32, 16.35], [4.32, 4.32, 18.28], [-0.8, 7.84, 18.28], [0.0, 3.52, 19.08], [-3.52, 7.04, 19.08], [2.72, 2.72, 19.88], [0.8, 6.25, 19.88], [4.32, 6.25, 21.8], [-0.8, 9.77, 21.8], [0.0, 0.0, 22.6], [3.52, 3.52, 22.6], [-4.32, 7.84, 23.4], [0.8, 4.32, 23.4], [4.32, 4.32, 25.32], [-0.8, 7.84, 25.32], [0.04, 3.47, 26.23], [-3.51, 7.14, 26.21], [2.76, 2.86, 27.09], [0.85, 6.28, 27.02], [5.47, 5.23, 30.56], [-0.9, 9.03, 31.51], [0.17, 0.17, 29.38], [-3.63, 10.41, 31.18], [-5.22, 7.85, 31.58], [0.41, 5.05, 31.65], [-2.69, 6.11, 7.65], [-0.82, 2.59, 7.64], [-0.14, 7.02, 8.72], [-3.38, 3.49, 8.72], [2.73, 7.76, 9.17], [0.8, 11.29, 9.17], [-2.7, 4.35, 11.31], [-0.83, 0.83, 11.31], [0.04, 10.59, 11.99], [3.48, 7.07, 11.99], [2.72, 9.77, 12.83], [-6.25, 6.25, 12.83], [-2.72, 6.25, 14.76], [-0.8, 2.72, 14.76], [0.0, 7.04, 15.56], [-3.52, 3.52, 15.56], [2.72, 7.84, 16.35], [0.8, 11.36, 16.35], [-2.72, 4.32, 18.28], [6.25, 7.84, 18.28], [0.0, 10.56, 19.08], [3.52, 7.04, 19.08], [2.72, 9.77, 19.88], [-6.25, 6.25, 19.88], [-2.72, 6.25, 21.8], [-0.8, 2.72, 21.8], [0.0, 7.04, 22.6], [-3.52, 3.52, 22.6], [2.72, 7.84, 23.4], [0.8, 11.36, 23.4], [-2.72, 4.32, 25.32], [6.25, 7.84, 25.32], [-0.01, 10.55, 25.94], [3.52, 7.03, 25.96], [2.68, 9.7, 26.87], [0.79, 13.2, 26.84], [-3.07, 6.51, 28.89], [-0.5, 2.73, 28.9], [-0.46, 6.72, 29.56], [-2.97, 3.79, 29.05], [3.58, 7.2, 31.16], [3.17, 10.72, 31.7], [1.7, 8.05, 42.86], [3.86, 8.52, 43.08], [-1.09, 9.26, 42.73], [2.43, 5.8, 41.17], [1.7, 7.8, 40.93], [-0.39, 7.09, 40.98], [4.52, 6.46, 39.28], [2.37, 5.72, 39.11], [1.72, 7.88, 38.93], [3.86, 8.53, 37.4], [4.48, 6.47, 37.23], [1.03, 10.05, 37.06], [1.67, 7.91, 35.44], [3.68, 8.6, 35.34], [-1.1, 9.27, 35.21], [2.51, 5.98, 33.52], [1.9, 8.04, 33.43], [0.0, 7.22, 33.48], [0.29, 12.28, 42.86], [-4.59, 5.7, 43.08], [4.55, 6.44, 42.73], [1.03, 10.02, 41.17], [0.29, 12.02, 40.93], [-1.8, 11.32, 40.98], [3.11, 10.69, 39.28], [0.96, 9.94, 39.11], [0.31, 12.1, 38.93], [-4.61, 5.72, 37.41], [3.07, 10.71, 37.25], [6.67, 7.2, 37.06], [0.3, 12.15, 35.38], [-4.76, 5.79, 35.36], [4.64, 6.43, 35.17], [1.12, 10.06, 33.59], [0.6, 12.23, 33.38], [-1.28, 11.39, 33.37], [-2.52, 6.64, 42.86], [-0.36, 7.11, 43.08], [-5.31, 7.85, 42.73], [-1.79, 4.39, 41.17], [-2.52, 6.39, 40.93], [-4.62, 5.68, 40.98], [0.29, 5.05, 39.28], [-1.85, 4.31, 39.11], [-2.51, 6.47, 38.93], [-0.38, 7.12, 37.44], [0.26, 5.07, 37.25], [-3.21, 8.66, 37.05], [-2.52, 6.48, 35.42], [-0.53, 7.2, 35.4], [-5.32, 7.85, 35.22], [-1.68, 4.41, 33.59], [-2.22, 6.51, 33.4], [-4.2, 5.86, 33.45], [3.11, 3.83, 42.86], [-1.77, 11.34, 43.08], [0.32, 5.03, 42.73], [-3.2, 8.61, 41.17], [3.11, 3.57, 40.93], [1.01, 2.87, 40.98], [-1.12, 9.28, 39.28], [-3.26, 8.54, 39.11], [3.13, 3.65, 38.93], [-1.8, 11.36, 37.35], [-1.17, 9.31, 37.25], [2.47, 5.78, 37.05], [3.12, 3.68, 35.28], [-1.98, 11.41, 35.26], [0.38, 5.01, 35.22], [-3.04, 8.52, 33.55], [3.37, 3.7, 33.21], [1.38, 2.94, 33.43], [-1.12, 2.42, 42.86], [1.04, 2.89, 43.08], [3.14, 10.67, 42.73], [6.66, 7.21, 41.17], [-1.11, 2.16, 40.93], [3.83, 8.5, 40.98], [-5.34, 7.87, 39.28], [6.6, 7.13, 39.11], [-1.1, 2.24, 38.93], [1.04, 2.9, 37.4], [-5.38, 7.89, 37.25], [-1.77, 4.39, 37.06], [-1.12, 2.28, 35.41], [0.85, 2.96, 35.35], [3.21, 10.68, 35.22], [6.82, 7.27, 33.59], [-0.85, 2.32, 33.38], [4.22, 8.7, 33.42]], "largest_force_eV_per_A": 0.074}, "notes_on_the_results": {"warnings": ["The Fermi level has reached r²SCAN's own conduction band, whose carriers hold it back, so the barriers are less sure. The edges are read just behind the relaxed atoms.", "The joined cell has rearranged, moving an atom of Te in MgTe₂ by 2.8 Å, and another search could end elsewhere."]}, "run_times": ["structure search with the learned potential PET-MAD and D3 (174 atoms): 466 s on 16 vCPUs (AMD EPYC).", "r²SCAN+rVV10 potentials and edges of a bulk crystal in our DFT code (12 atoms): 6 s on 16 vCPUs (AMD EPYC).", "HSE06 band edges of a bulk crystal in our DFT code (12 atoms): 18 s on 16 vCPUs (AMD EPYC).", "r²SCAN+rVV10 relaxation of a slab in our DFT code, 5 runs (84 to 174 atoms): 56 to 2,478 s each on 16 vCPUs (AMD EPYC, Intel Xeon).", "r²SCAN+rVV10 single point of a slab in our DFT code (174 atoms): 542 s on 60 vCPUs (Intel Xeon).", "r²SCAN+rVV10 single point of a slab in our DFT code, 2 runs (84 to 90 atoms): 115 to 149 s each on 16 vCPUs (AMD EPYC, Intel Xeon)."]}